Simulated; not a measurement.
{"material": "A free film of non-polar orthorhombic (Pbcn) Hf0.5Zr0.5O2 with (111) faces, 5 layers of cations thick, at -3% biaxial strain, bare", "series": ["A free film of non-polar orthorhombic (Pbcn) Hf0.5Zr0.5O2 with (111) faces, 5 layers of cations thick, bare. What changes is the strain.", "A free film of Hf0.5Zr0.5O2 with faces that come from the fluorite cube's {111}, 5 layers of cations thick, at -3% biaxial strain, bare. What changes is the phase and its face.", "A free film of a compound in the phase non-polar orthorhombic (Pbcn) with (111) faces, 5 layers of cations thick, at -3% biaxial strain, bare. What changes is the compound."], "method": "Plane-wave PAW r²SCAN+rVV10 in VASP 6.6.1, with static nuclei, on structures that the learned potential PET-MAD proposed.", "no_result": "Under this strain the crystal itself leaves its phase in r²SCAN+rVV10: an atom moves by 0.6 Å.", "run_times": ["a crystal's r²SCAN+rVV10 relaxation in VASP, with steps from PET-MAD (12 atoms): 406 s on 16 vCPUs (AMD EPYC).", "a crystal's r²SCAN+rVV10 relaxation in VASP, with steps from PET-MAD (12 atoms): 3,528 s on 8 vCPUs (Intel Xeon)."]}